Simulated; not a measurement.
{"formula": "FrCeSe2", "space_group": "R-3m", "property": "effective masses", "method": {"name": "r²SCAN+rVV10 without spin–orbit coupling or phonons, as the bare bands' conductivity masses, averaged over each edge's carriers at 300 K", "program": "The DFT code and BoltzTraP2 26.3.1"}, "notes": ["A carrier's mass is the harmonic mean over directions.", "The distance to the next band is the least at one k-point, among the states within 0.1 eV of the edge.", "The masses are averaged over magnetic domains.", "Spin–orbit coupling on its heavy atoms can change the masses markedly.", "The moments are held in their order, which a real crystal may have lost at 300 K. Another order, even of nearly the same energy, can halve or double a heavy mass.", "Values are capped at 50 mₑ. A heavier mass is only rough, and the interpolation's noise can make it far too light.", "The remaining notes are on the crystal's structure and ground state.", "Nearly all the compounds of Fr from which the hull is built are copies of like elements' compounds, so a missing competing phase is likelier than usual.", "r²SCAN leaves the 4f electron of trivalent Ce at the Fermi level, which can make an insulator a metal. A partly filled 4f shell has several states in r²SCAN, and a calculation can end in one that is up to 0.1 eV per atom above the lowest.", "r²SCAN+rVV10 can choose the wrong magnetic order, or give one to a crystal that really has none."], "caution": "Some of these results are doubtful; see the notes after them.", "values": {"electron_mass_mₑ": 3.4, "electron_masses_by_direction_mₑ": {"in the ab plane": 3.3, "along c": 3.8}, "electron_density_of_states_mass_mₑ": 4.0, "effective_density_of_conduction_states_at_300_K_per_cm3": 2e+20, "distance_to_the_next_conduction_band_of_its_spin_eV": 0.0, "hole_mass_mₑ": "over 50", "hole_masses_by_direction_mₑ": {"in the ab plane": "over 50", "along c": "over 50"}, "hole_density_of_states_mass_mₑ": 26, "effective_density_of_valence_states_at_300_K_per_cm3": 3.2e+21, "distance_to_the_next_valence_band_of_its_spin_eV": 1.53}, "structure": {"cell": {"a": 4.417, "c": 25.431}, "sites": [["Fr", "3a", 0, 0, 0], ["Ce", "3b", 0, 0, 0.5], ["Se", "6c", 0, 0, 0.229]], "relaxed_in": "r²SCAN+rVV10", "starting_structure": "a guess, made by putting other elements into another crystal's structure, with its cell estimated from like compounds, by learned potentials and a fit to DFT's volumes"}, "ground_state": {"method": "r²SCAN+rVV10", "program": "dft", "energy_above_hull_meV_per_atom": 0, "magnetic_order": "antiferromagnetic", "kind_of_order_is_decided_in_this_method": false}, "notes_on_the_results": {"notes": ["Holes: 74 mₑ in the ab plane and 5000 along c, with a harmonic mean of 110. Their density-of-states mass, with all bands and valleys, is 25.6 mₑ. At the edge's own wavevector, the next band of its spin lies 1.92 eV lower. Among the states within 0.1 eV of the edge, that vertical distance falls to about 1.53 eV.", "HSE06 puts a band edge in another valley, so the masses may differ from these.", "The gap of these bands, 0.93 eV, is well under HSE06's, 2.90, so their edges may be other states than the real ones, or have other shapes.", "The conduction band may be cerium's 4f, which r²SCAN misplaces.", "The magnetic cell is twice as large as the crystal's primitive cell. That folds the bands, so the next band can be the same one, brought from another wavevector.", "The remaining notes are on the crystal's structure and ground state.", "The magnetic order is undecided, since the lowest states are too close to rank with confidence.", "The gap depends on the order: in r²SCAN+rVV10 and on the same k-points, another state, with a net moment of 1.0 μB per formula unit, has a gap that is 0.07 eV narrower.", "Beside the open 4f shell of trivalent Ce, the gap in r²SCAN+rVV10 usually opens at the 4f levels, and one of this size was typically a third of HSE06's in our tests."], "on_the_method": {"known_error": "We have no test on magnets or on bands as narrow as its electrons' and holes', whose masses depend strongly on the functional, and whose real carriers often hop as small polarons."}}, "run_times": {"this_property": ["r²SCAN+rVV10 single point with band energies, 6 runs (8 atoms, 196 k-points, spin-polarised): from 53 s (bands at 237 k-points) to 2.4 min (bands at 260 k-points) on 16 vCPUs, summing to 9.6 min.", "BoltzTraP2, band interpolation and Boltzmann transport (8 atoms, 12 bands, 527 irreducible k-points): 7 s on 4 vCPUs (AMD EPYC).", "Together these used 2.6 vCPU-hours."]}}